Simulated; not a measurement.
{"formula": "BaInTaO5", "space_group": "C2/c", "property": "effective masses", "method": {"name": "r²SCAN without spin–orbit coupling or phonons, as the bare bands' conductivity masses, averaged over each edge's carriers at 300 K", "program": "The DFT code and BoltzTraP2 26.3.1", "known_error": "We have no test on bands as narrow as its holes', whose masses depend strongly on the functional, and whose real carriers often hop as small polarons, while in our tests the electrons' masses of 12 semiconductors were 8% off HSE06's."}, "notes": ["A carrier's mass is the harmonic mean over directions.", "The distance to the next band is the least at one k-point, among the states within 0.1 eV of the edge.", "Coordinates of k are in the reciprocal axes of the conventional cell.", "The remaining notes are on the crystal's structure and ground state.", "In a wide-gap oxide of Ti, V, Nb, Ta, Mo or W, the gap in r²SCAN is typically 0 to 15% below the measured edge of absorption, by our tests."], "values": {"electron_mass_mₑ": 0.49, "electron_masses_by_direction_mₑ": {"along b": 0.4, "at 14° from [101]": 0.46, "at 10° from [10−1]": 0.71}, "electron_density_of_states_mass_mₑ": 0.49, "effective_density_of_conduction_states_at_300_K_per_cm3": 8.5e+18, "conduction_bottom_at": "Γ", "distance_to_the_next_conduction_band_eV": 0.99, "hole_mass_mₑ": 3.7, "hole_masses_by_direction_mₑ": {"at 8° from the normal to the ab plane": 2.0, "along b": 6.2, "at 8° from a": 6.2}, "hole_density_of_states_mass_mₑ": 6.0, "effective_density_of_valence_states_at_300_K_per_cm3": 3.6e+20, "valence_top_at": "near k = (0.22, 0, −0.1)", "distance_to_the_next_valence_band_eV": 0.18}, "structure": {"cell": {"a": 7.218, "b": 9.798, "c": 7.71, "beta": 113.15}, "sites": [["Ba", "4e", 0, 0.3272, 0.25], ["In", "4e", 0, 0.691, 0.25], ["Ta", "4a", 0, 0, 0], ["O", "4e", 0, 0.0471, 0.25], ["O", "8f", 0.0939, 0.1907, 0.5827], ["O", "8f", 0.2143, 0.4416, 0.9186]], "relaxed_in": "r²SCAN", "starting_structure": "a guess, made by putting other elements into a known structure and scaling its cell"}, "ground_state": {"method": "r²SCAN", "program": "dft", "energy_above_hull_meV_per_atom": 96, "magnetic_order": "none"}, "notes_on_the_results": {"notes": ["The valence band comes within 0.02 eV of its top at Γ too."]}, "run_times": {"this_property": ["r²SCAN single point with band energies, 5 runs (16 atoms, 45 k-points): from 10 s (bands at 72 k-points) to 23 s (bands at 320 k-points) on 16 vCPUs (AMD EPYC), summing to 89 s.", "r²SCAN single point with band energies (16 atoms, 45 k-points, bands at 1 k-point): 12 s on 4 vCPUs (AMD EPYC).", "BoltzTraP2, band interpolation and Boltzmann transport (16 atoms, 5 bands, 590 irreducible k-points): 5 s on 4 vCPUs (AMD EPYC).", "Together these used 25 vCPU-minutes."]}}